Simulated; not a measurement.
{"formula": "Hg3ZrS2F6", "space_group": "P-3m1", "property": "effective masses", "method": {"name": "r²SCAN without spin–orbit coupling or phonons, as the bare bands' conductivity masses, averaged over each edge's carriers at 300 K", "program": "The DFT code and BoltzTraP2 26.3.1", "known_error": "We have no test on bands as narrow as its holes', whose masses depend strongly on the functional, and whose real carriers often hop as small polarons, while in our tests the electrons' masses of 12 semiconductors were 8% off HSE06's."}, "notes": ["A carrier's mass is the harmonic mean over directions.", "The distance to the next band is the least at one k-point, among the states within 0.1 eV of the edge.", "The remaining notes are on the crystal's structure and ground state.", "The gap of a halide in r²SCAN is typically 25 to 35% too narrow, by our tests."], "values": {"electron_mass_mₑ": 0.77, "electron_masses_by_direction_mₑ": {"in the ab plane": 0.79, "along c": 0.74}, "electron_density_of_states_mass_mₑ": 0.76, "effective_density_of_conduction_states_at_300_K_per_cm3": 1.6e+19, "conduction_bottom_at": "Γ", "distance_to_the_next_conduction_band_eV": 1.23, "hole_mass_mₑ": 3.6, "hole_masses_by_direction_mₑ": {"in the ab plane": 4.3, "along c": 2.6}, "hole_density_of_states_mass_mₑ": 7.6, "effective_density_of_valence_states_at_300_K_per_cm3": 5.3e+20, "valence_top_at": "M", "distance_to_the_next_valence_band_eV": 0.08}, "structure": {"cell": {"a": 7.203, "c": 5.077}, "sites": [["Hg", "3e", 0.5, 0, 0], ["Zr", "1b", 0, 0, 0.5], ["S", "2d", "1/3", "2/3", 0.2312], ["F", "6i", 0.1335, 0.8665, 0.7249]], "relaxed_in": "r²SCAN", "starting_structure": "a guess, made by putting other elements into another crystal's structure, and relaxing or resizing it with learned potentials"}, "ground_state": {"method": "r²SCAN", "program": "dft", "energy_above_hull_meV_per_atom": 0, "magnetic_order": "none"}, "run_times": {"this_property": ["r²SCAN single point with band energies, 3 runs (12 atoms, 60 k-points): from 6 s (bands at 1 k-point) to 13 s (bands at 10 k-points) on 4 vCPUs, summing to 31 s.", "r²SCAN single point with band energies, 4 runs (12 atoms, 60 k-points): from 8 s to 30 s (both of those: bands at 320 k-points) on 16 vCPUs, summing to 62 s.", "BoltzTraP2, band interpolation and Boltzmann transport (12 atoms, 4 bands, 328 irreducible k-points): 11 s on 4 vCPUs (AMD EPYC).", "Together these used 19 vCPU-minutes."]}}